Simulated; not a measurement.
{"formula": "Y5Ni2Al3", "space_group": "Cmcm", "property": "plasma frequency and Fermi velocity", "method": {"name": "r²SCAN", "program": "The DFT code and BoltzTraP2 26.3.1", "known_error": "In our tests on 28 metals, its plasma frequencies missed the measured ones by 13% in the median and were mostly too high, most of all in the magnets Fe and FeSn, at 1.7 and 2.6 times the measured."}, "notes": ["BoltzTraP2 interpolated the bands from 4060 irreducible k-points. The sums over the Fermi surface are at 300 K, without spin–orbit coupling. The plasma frequency is Drude's, unscreened. All electrons are taken to have one mean free path λ, which isn't calculated. Correlations that make electrons heavier are left out."], "values": {"plasma_frequency_eV": 1.99, "rms_fermi_velocity_1e5_m_per_s": 2.11, "resistivity_times_mean_free_path_1e-16_ohm_m2": 28.5, "lowest_plasma_frequency_eV": 1.62, "highest_plasma_frequency_eV": 2.17, "resistivity_times_mean_free_path_along_best_axis_1e-16_ohm_m2": 25.4, "resistivity_times_mean_free_path_along_worst_axis_1e-16_ohm_m2": 37.8}, "structure": {"cell": {"a": 13.583, "b": 6.643, "c": 10.11}, "sites": [["Y", "4c", 0, 0.1141, 0.25], ["Y", "8e", 0.3765, 0, 0], ["Y", "8g", 0.2199, 0.7714, 0.25], ["Ni", "8f", 0, 0.1743, 0.5583], ["Al", "4c", 0, 0.6115, 0.25], ["Al", "8e", 0.1506, 0, 0]], "relaxed_in": "r²SCAN", "starting_structure": "a guess, made by putting other elements into another crystal's structure, and relaxing or resizing it with learned potentials"}, "ground_state": {"method": "r²SCAN", "program": "dft", "energy_above_hull_meV_per_atom": 21, "magnetic_order": "none"}, "notes_on_the_results": {"notes": ["The plasma frequency is 2.17 eV along c, 2.12 along a and 1.62 along b, with a root mean square of 1.99. On their own k-mesh, these sums have 0.77 states per eV and atom at the Fermi level.", "The resistivity times λ is 25.4 × 10⁻¹⁶ Ω m² along a, 25.5 along c and 37.8 along b, with a harmonic mean of 28.5."]}, "run_times": {"this_property": ["r²SCAN single point with band energies, 16 runs (20 atoms, 96 k-points): from 13 s (bands at 45 k-points) to 1.8 min (bands at 812 k-points) on 16 vCPUs, summing to 13 min.", "BoltzTraP2, band interpolation and Boltzmann transport, 5 runs (20 atoms, 9 bands): from 2 s (45 irreducible k-points) to 11 s (1,475 irreducible k-points) on 4 vCPUs (AMD EPYC), summing to 20 s.", "BoltzTraP2, band interpolation and Boltzmann transport (20 atoms, 9 bands, 4,060 irreducible k-points): 49 s on 32 vCPUs (AMD EPYC).", "Together these used 3.9 vCPU-hours."]}}